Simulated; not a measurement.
{"series": "Thermal ALD on NiSi(111) from Ni(CH2CHCH2)Cp", "what_changes": "the co-reactant", "about": "These values are gathered from the members' own records, and the series may have further members that aren't given here. A pair of members is compared in the methods that have both. The methods disagree on it if two put it in opposite orders, each by more than any stated margin, and it's otherwise too close to tell if one is within that margin. Signs are counted likewise. A percentage is null where the mean size is within the margin. Agreement between methods doesn't show that they're right.", "quantities": [{"quantity": "the width of the film's window of self-limited growth up to 400 °C, in K (25 for each temperature in it)", "methods_and_checks": ["Our own mean-field simulations of thermal ALD on one face of the film, every 25 °C from 50 to 650 °C, with rate constants from plane-wave DFT: rev-vdW-DF2's structures and vibrations, and each functional's single points. Doses are 10 Pa of the precursor for 2 s and 100 Pa of each co-reactant for 10 s. optB88-vdW is close kin to rev-vdW-DF2, and RPBE has no dispersion, which can give a molecule a false barrier to landing. The model has only the film's own surface and buries free carbon only where a quantity says so, so it can miss the decomposition that ends a real window. It assumes that by-products never return, so that an uphill cycle can run, that a dose of Si or B limits itself, and that just one layer of a compound film can react in a cycle, and mixes freely. It also assumes that H and a co-reactant's own species don't crowd the precursor's, though in DFT's layers they do. Many windows rest on that, so a note gives rev-vdW-DF2's value with shared crowding where it differs. Each cycle has its own list of steps, whose choice can change a carbon-bearing precursor's growth hundreds of times, and decide whether there is any. A full layer can jam, since a step's products need their whole size in it, which can give a false lack of growth. Growth can be very sensitive to those sizes: making one residue 7% smaller cut one cycle's a hundredfold, and giving fragments that differ only in H their own sizes, in place of one, moved some onsets by over 200 K, in several functionals alike. Growth counts as the film's where it's near its composition, the precursor doesn't go on depositing with its residues, and no one foreign solid stays favoured, with over one atom a nm² of its foreign elements on the face, through all the doses (in unlimited growth, the precursor's) of the last cycle, or of most of the last ones where they swing. One usually is after some dose, so a real film may be impure. Growth doesn't count as self-limited where a longer dose of the precursor, or of a co-reactant with Al or Zn, was found to raise the deposit steeply, to several layers. All four functionals put every checked deposition from a halide, a carbonyl or RuO4 too far uphill, by about half of its enthalpy's mean size, so a lack of growth, or etching, may be false even where they agree. This model missed our pass mark against published processes (70% of each outcome right, and temperatures within 50 K, better than guessing their median and 75% in order). So did an earlier version, whose cases guided its changes. It ran at its own doses, on flat faces, and is fitted to no case, but wasn't built blind to any. Growth counted, self-limited or not, at any temperature that the paper tried, unless one foreign solid stayed favoured. The figures are rev-vdW-DF2's. Its new cases are too few for a pass. Of 6 processes that grew the metal, it grew it in 3, but all of those are just old cases with one more dose. In 6 that grew an oxide or a nitride, it grew no metal, but nothing else either. For 7 precursors, its temperatures of decomposition were a mean 219 K from the published ones (42% of the absolute temperature; +162 K with its sign), or 120 K (23%; +40 K) if their carbon can become graphite, against 85 K for guessing their median. Many of the published ones are only upper bounds, and one is disputed. On the old cases, which are no test of the changes, it grew the metal in 19 of the 24 that did (RPBE in 4, and rev-vdW-DF2 in 2 if every adsorbate crowds every other), and wrongly in 3 of the 11 that didn't. It was off by 78 K (16%; +58 K) in 18 lowest reported temperatures of growth, against 47 K for guessing, and by 267 K (50%; +255 K) in 8 of decomposition, or 126 K (24%; +37 K) with graphite, against 86 K. Temperatures outside 50 to 650 °C count as those ends, and without graphite 9 of the 15 precursors didn't decompose below 650 °C. Most of the processes that grew the metal burn the ligands of Ru, Rh or Ir, and none confirms the model's growth from a chloride, or of a silicide or an aluminide. The model also missed our pass mark on published processes for Co, Cu, Ni, Pt, W and four nitrides, with no silicide or aluminide among them. They were listed beforehand, but the model was then changed after runs on closely related cycles, and a few weren't calculated. In rev-vdW-DF2 it grew the metal in 13 of 15 that did (7 if every adsorbate crowds every other, and 4 in RPBE), though two of those were only a Cu precursor's own decomposition. The count stayed at 13 until more of nitrogen's steps were added, which made it 14, but that came after these results had been seen, so the gain is no test. It grew the metal in just 2 of 12 more that had been set aside as poorer tests. It grew a conducting nitride in 2 of 10 that did, and only from 450 °C. Of 28 that gave an oxide, another nitride or nothing, it wrongly grew the conductor in 11 (4 with that crowding), and nothing in 14. With O₂ or O₃ as the only co-reactant, all 12 processes of Co, Cu, Ni and W really gave oxides, but it gave the metal in 7. It was off by a mean 122 K (23% of the absolute temperature; +89 K with its sign) in 11 lowest reported temperatures of growth, most of all on the nitrides, against 79 K for guessing their median. In 11 temperatures of decomposition, many only bounds and none on Cu or Ni, it was off by 264 K (51%; +264 K), or 135 K (26%; +84 K) with graphite, against 66 K. Those figures count as 650 °C the 2 that didn't grow below that, and the 7 that didn't decompose (1 with graphite)."], "members": [{"member": "Si2Cl6 and then H2", "note": "The precursor's carbon has no sink in the model's main runs, so any that stays shuts the face, and limits the growth by assumption. A lack of deposition by the precursor alone, or a window's upper end, is therefore no sign that it's stable. In the other limit, if its carbon can also become graphite with no barrier, which may be too easy, the precursor alone still stops up to 650 °C in rev-vdW-DF2. Other residues, or fragments that don't reach bare C, can still shut the face, so that is no sign of stability either. ", "rev-vdW-DF2": 0.0, "r²SCAN+rVV10": 0.0, "optB88-vdW": 0.0, "RPBE": 0.0}, {"member": "Si2H6", "note": "The precursor's carbon has no sink in the model's main runs, so any that stays shuts the face, and limits the growth by assumption. A lack of deposition by the precursor alone, or a window's upper end, is therefore no sign that it's stable. In the other limit, if its carbon can also become graphite with no barrier, which may be too easy, the precursor alone still stops up to 650 °C in rev-vdW-DF2. Other residues, or fragments that don't reach bare C, can still shut the face, so that is no sign of stability either.", "rev-vdW-DF2": 0.0, "r²SCAN+rVV10": 0.0, "optB88-vdW": 0.0, "RPBE": 0.0}, {"member": "Si3H8", "note": "The precursor's carbon has no sink in the model's main runs, so any that stays shuts the face, and limits the growth by assumption. A lack of deposition by the precursor alone, or a window's upper end, is therefore no sign that it's stable. In the other limit, if its carbon can also become graphite with no barrier, which may be too easy, the precursor alone still stops up to 650 °C in rev-vdW-DF2. Other residues, or fragments that don't reach bare C, can still shut the face, so that is no sign of stability either.", "rev-vdW-DF2": 0.0, "r²SCAN+rVV10": 0.0, "optB88-vdW": 0.0, "RPBE": 0.0}, {"member": "SiCl4 and then H2", "note": "The precursor's carbon has no sink in the model's main runs, so any that stays shuts the face, and limits the growth by assumption. A lack of deposition by the precursor alone, or a window's upper end, is therefore no sign that it's stable. In the other limit, if its carbon can also become graphite with no barrier, which may be too easy, the precursor alone still stops up to 650 °C in rev-vdW-DF2. Other residues, or fragments that don't reach bare C, can still shut the face, so that is no sign of stability either. ", "rev-vdW-DF2": 0.0, "r²SCAN+rVV10": 0.0, "optB88-vdW": 0.0, "RPBE": 0.0}, {"member": "SiH2Cl2", "note": "The precursor's carbon has no sink in the model's main runs, so any that stays shuts the face, and limits the growth by assumption. A lack of deposition by the precursor alone, or a window's upper end, is therefore no sign that it's stable. In the other limit, if its carbon can also become graphite with no barrier, which may be too easy, the precursor alone still stops up to 650 °C in rev-vdW-DF2. Other residues, or fragments that don't reach bare C, can still shut the face, so that is no sign of stability either. ", "rev-vdW-DF2": 0.0, "r²SCAN+rVV10": 0.0, "optB88-vdW": 0.0, "RPBE": 0.0}, {"member": "SiH2I2", "note": "The precursor's carbon has no sink in the model's main runs, so any that stays shuts the face, and limits the growth by assumption. A lack of deposition by the precursor alone, or a window's upper end, is therefore no sign that it's stable. In the other limit, if its carbon can also become graphite with no barrier, which may be too easy, the precursor alone still stops up to 650 °C in rev-vdW-DF2. Other residues, or fragments that don't reach bare C, can still shut the face, so that is no sign of stability either. ", "rev-vdW-DF2": 0.0, "r²SCAN+rVV10": 0.0, "optB88-vdW": 0.0, "RPBE": 0.0}, {"member": "SiH3CH3", "note": "The precursor's carbon has no sink in the model's main runs, so any that stays shuts the face, and limits the growth by assumption. A lack of deposition by the precursor alone, or a window's upper end, is therefore no sign that it's stable. In the other limit, if its carbon can also become graphite with no barrier, which may be too easy, the precursor alone still stops up to 650 °C in rev-vdW-DF2. Other residues, or fragments that don't reach bare C, can still shut the face, so that is no sign of stability either.", "rev-vdW-DF2": 0.0, "r²SCAN+rVV10": 0.0, "optB88-vdW": 0.0, "RPBE": 0.0}, {"member": "SiH3Cl", "note": "The precursor's carbon has no sink in the model's main runs, so any that stays shuts the face, and limits the growth by assumption. A lack of deposition by the precursor alone, or a window's upper end, is therefore no sign that it's stable. In the other limit, if its carbon can also become graphite with no barrier, which may be too easy, the precursor alone still stops up to 650 °C in rev-vdW-DF2. Other residues, or fragments that don't reach bare C, can still shut the face, so that is no sign of stability either.", "rev-vdW-DF2": 0.0, "r²SCAN+rVV10": 0.0, "optB88-vdW": 0.0, "RPBE": 0.0}, {"member": "SiH3N(CH3)2", "note": "The precursor's carbon has no sink in the model's main runs, so any that stays shuts the face, and limits the growth by assumption. A lack of deposition by the precursor alone, or a window's upper end, is therefore no sign that it's stable. In the other limit, if its carbon can also become graphite with no barrier, which may be too easy, the precursor alone still stops up to 650 °C in rev-vdW-DF2. Other residues, or fragments that don't reach bare C, can still shut the face, so that is no sign of stability either.", "rev-vdW-DF2": 0.0, "r²SCAN+rVV10": 0.0, "optB88-vdW": 0.0, "RPBE": 0.0}, {"member": "SiH4", "note": "The precursor's carbon has no sink in the model's main runs, so any that stays shuts the face, and limits the growth by assumption. A lack of deposition by the precursor alone, or a window's upper end, is therefore no sign that it's stable. In the other limit, if its carbon can also become graphite with no barrier, which may be too easy, the precursor alone still stops up to 650 °C in rev-vdW-DF2. Other residues, or fragments that don't reach bare C, can still shut the face, so that is no sign of stability either.", "rev-vdW-DF2": 0.0, "r²SCAN+rVV10": 0.0, "optB88-vdW": 0.0, "RPBE": 0.0}, {"member": "SiH4 and then H2", "note": "The precursor's carbon has no sink in the model's main runs, so any that stays shuts the face, and limits the growth by assumption. A lack of deposition by the precursor alone, or a window's upper end, is therefore no sign that it's stable. In the other limit, if its carbon can also become graphite with no barrier, which may be too easy, the precursor alone still stops up to 650 °C in rev-vdW-DF2. Other residues, or fragments that don't reach bare C, can still shut the face, so that is no sign of stability either. ", "rev-vdW-DF2": 0.0, "r²SCAN+rVV10": 0.0, "optB88-vdW": 0.0, "RPBE": 0.0}, {"member": "SiHCl3 and then H2", "note": "The precursor's carbon has no sink in the model's main runs, so any that stays shuts the face, and limits the growth by assumption. A lack of deposition by the precursor alone, or a window's upper end, is therefore no sign that it's stable. In the other limit, if its carbon can also become graphite with no barrier, which may be too easy, the precursor alone still stops up to 650 °C in rev-vdW-DF2. Other residues, or fragments that don't reach bare C, can still shut the face, so that is no sign of stability either. ", "rev-vdW-DF2": 0.0, "r²SCAN+rVV10": 0.0, "optB88-vdW": 0.0, "RPBE": 0.0}], "agreement": {"margin": 25.0, "all methods but RPBE": {"on_each_member's_sign": {"agree": 0, "disagree": 0, "too_close_to_tell": 12}, "on_each_pair's_order": {"agree": 0, "disagree": 0, "too_close_to_tell": 66}}, "all methods": {"on_each_member's_sign": {"agree": 0, "disagree": 0, "too_close_to_tell": 12}, "on_each_pair's_order": {"agree": 0, "disagree": 0, "too_close_to_tell": 66}}, "r²SCAN+rVV10 against rev-vdW-DF2": {"on_each_member's_sign": {"agree": 0, "disagree": 0, "too_close_to_tell": 12}, "on_each_pair's_order": {"agree": 0, "disagree": 0, "too_close_to_tell": 66}, "mean_difference": 0.0, "mean_absolute_difference_as_percent_of_the_mean_size": null, "mean_absolute_difference_in_changes_between_members_as_percent_of_their_mean_size": null}, "optB88-vdW against rev-vdW-DF2": {"on_each_member's_sign": {"agree": 0, "disagree": 0, "too_close_to_tell": 12}, "on_each_pair's_order": {"agree": 0, "disagree": 0, "too_close_to_tell": 66}, "mean_difference": 0.0, "mean_absolute_difference_as_percent_of_the_mean_size": null, "mean_absolute_difference_in_changes_between_members_as_percent_of_their_mean_size": null}, "RPBE against rev-vdW-DF2": {"on_each_member's_sign": {"agree": 0, "disagree": 0, "too_close_to_tell": 12}, "on_each_pair's_order": {"agree": 0, "disagree": 0, "too_close_to_tell": 66}, "mean_difference": 0.0, "mean_absolute_difference_as_percent_of_the_mean_size": null, "mean_absolute_difference_in_changes_between_members_as_percent_of_their_mean_size": null}}}]}